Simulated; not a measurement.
{"property": "energy of a planar fault", "host": "Os", "host_structure": "hcp", "fault": "coherent twin boundary on (1 0 -1 1)", "series": ["The coherent twin boundary on (1 0 -1 1) in hcp crystals", "Planar faults in hcp Os"], "definition": "The energy is the excess over the perfect crystal, for each unit of the fault's area. The crystal is mirrored across the boundary.", "method": "r²SCAN, with plane waves and PAW, in a periodic cell of 32 atoms with no vacuum, and two boundaries in its 33 Å. The learned potential PET-MAD relaxed 28 shaken starts, of which 24 covered the two sides' translations, and 4 in cells doubled in the plane. r²SCAN relaxed the ideal structure, the potential's lowest and a shake of the best, with the atoms and the cell's third vector free. No atom was added or removed. The plane waves faded out smoothly about a cutoff of 540 eV, with Gaussian smearing of 0.2 eV, and energies are taken to zero width. It was relaxed on 15×8×2 (generalised) k-points, and its energy is on 30×16×3 (generalised). The DFT code's search for lower electronic states ran on each final structure, on the coarser mesh, and included magnetic ones. PBEsol, RPBE and LDA repeated it as single points on r²SCAN's structures, at 330, 330 and 330 eV. The structures were scaled by 0.997 for PBEsol, 1.010 for RPBE and 0.992 for LDA, which brings the pure host to that functional's own volume. There is no spin–orbit coupling, and no vibration or temperature. Neighbours are listed out to 3.26 Å, or to 1.22 times the nearest one's distance if that is more.", "known_errors": "Boundaries of this sort haven't been checked against measurements. Cells half as long again moved 14 faults' energies by 1.2 mJ/m² (0.5%) on average, and at most by 9 (2.5%). A search with about three times the starts changed none of 19 boundaries drawn at random. A metal's expansion is an estimate, corrected by the finer mesh's stress and a guessed stiffness, and can differ by 0.05 Å from its relaxed structure's.", "fault_energy_mJ_per_m2": {"r2SCAN": 785, "PBEsol": 802, "RPBE": 715, "LDA": 820}, "agreement": "The methods agree on the sign. They span 105, or 13% of their mean size.", "at_the_fault_r2SCAN": {"energy_for_each_cell_of_the_plane_meV": 661.1, "area_of_that_cell_ang2": 13.49, "on_the_coarser_mesh_mJ_per_m2": 776, "expansion_along_the_normal_ang": 0.06, "nearest_inequivalent_atoms": [{"element": "Os", "height_ang": -4.35, "neighbours_ang": "3 Os at 2.673, 2 Os at 2.680, 3 Os at 2.707, 2 Os at 2.738, 2 Os at 2.755", "bader_charge_e": 0.0}, {"element": "Os", "height_ang": -4.03, "neighbours_ang": "4 Os at 2.668, 2 Os at 2.674, 2 Os at 2.730, 2 Os at 2.738, 2 Os at 2.748", "bader_charge_e": -0.01}, {"element": "Os", "height_ang": -2.31, "neighbours_ang": "1 Os at 2.561, 1 Os at 2.639, 2 Os at 2.667, 2 Os at 2.706, 2 Os at 2.721, 2 Os at 2.738, 2 Os at 2.928", "bader_charge_e": 0.02}, {"element": "Os", "height_ang": -1.91, "neighbours_ang": "1 Os at 2.639, 2 Os at 2.645, 1 Os at 2.709, 2 Os at 2.721, 2 Os at 2.738, 2 Os at 2.748, 2 Os at 2.757", "bader_charge_e": -0.01}, {"element": "Os", "height_ang": 0.0, "neighbours_ang": "2 Os at 2.561, 4 Os at 2.645, 3 Os at 2.653, 2 Os at 2.738", "bader_charge_e": 0.0}, {"element": "Os", "height_ang": 0.0, "neighbours_ang": "3 Os at 2.653, 2 Os at 2.738, 4 Os at 2.757, 4 Os at 2.928", "bader_charge_e": 0.0}]}, "starts_on_the_coarser_mesh_r2SCAN": [{"start": "the ideal structure", "atoms": 32, "energy_mJ_per_m2": 776, "sideways_move_from_the_ideal_ang": 0.0, "ended": "as the one given"}, {"start": "the potential's lowest", "atoms": 32, "energy_mJ_per_m2": 776, "sideways_move_from_the_ideal_ang": 0.0}, {"start": "a shake of the best", "atoms": 32, "energy_mJ_per_m2": 776, "sideways_move_from_the_ideal_ang": 0.0}], "perfect_crystal_r2SCAN": {"space_group": "P6_3/mmc (194)", "unstrained_cell_to_which_the_indices_refer": {"a_ang": 2.738, "b_ang": 2.738, "c_ang": 4.318, "alpha": 90.0, "beta": 90.0, "gamma": 120.0}, "bulk_modulus_at_fixed_shape_and_sites_GPa": 427, "atoms": [{"element": "Os", "neighbours_ang": "6 Os at 2.676, 6 Os at 2.738", "bader_charge_e": 0.0}]}, "structure_r2SCAN": {"space_group": "Cmcm (63)", "cell_ang": [[2.738, 0.0, 0.0], [1.369, 4.926, 0.0], [0.0, 0.0, 33.385]], "atoms_ang": ["Os 2.738 2.490 0.118", "Os 1.369 4.002 1.849", "Os 1.369 1.349 2.202", "Os 2.738 2.854 3.946", "Os 2.738 0.203 4.267", "Os 1.369 1.717 5.984", "Os 2.738 4.034 6.384", "Os 1.369 2.822 8.294", "Os 2.738 0.550 8.294", "Os 2.738 4.034 10.205", "Os 1.369 1.717 10.605", "Os 2.738 0.203 12.321", "Os 2.738 2.854 12.643", "Os 1.369 1.349 14.387", "Os 1.369 4.002 14.740", "Os 2.738 2.490 16.470", "Os 1.369 0.215 16.811", "Os 1.369 3.629 18.541", "Os 2.738 1.356 18.894", "Os 2.738 4.777 20.638", "Os 1.369 2.502 20.960", "Os 2.738 0.988 22.676", "Os 2.738 3.597 23.076", "Os 1.369 2.155 24.987", "Os 1.369 4.809 24.987", "Os 2.738 3.597 26.897", "Os 2.738 0.988 27.297", "Os 1.369 2.502 29.014", "Os 2.738 4.777 29.335", "Os 2.738 1.356 31.079", "Os 1.369 3.629 31.432", "Os 1.369 0.215 33.163"]}, "run_times": ["r²SCAN relaxation of the perfect crystal, in the DFT code (2 atoms): 24 s on 8 vCPUs (AMD EPYC).", "a search of a boundary's structures on the learned potential PET-MAD (32 atoms): 61 s on 16 vCPUs (AMD EPYC).", "r²SCAN relaxation of a fault, with single points of it and of the perfect crystal, in the DFT code (32 atoms): 1,311 s on 16 vCPUs (AMD EPYC).", "PBEsol search for the perfect crystal's volume, in the DFT code (2 atoms): 12 s on 8 vCPUs (AMD EPYC).", "PBEsol single points on r²SCAN's structures, in the DFT code (32 atoms): 532 s on 16 vCPUs (Intel Xeon 6975P-C).", "RPBE search for the perfect crystal's volume, in the DFT code (2 atoms): 15 s on 8 vCPUs (AMD EPYC).", "RPBE single points on r²SCAN's structures, in the DFT code (32 atoms): 616 s on 16 vCPUs (Intel Xeon).", "LDA search for the perfect crystal's volume, in the DFT code (2 atoms): 12 s on 8 vCPUs (AMD EPYC).", "LDA single points on r²SCAN's structures, in the DFT code (32 atoms): 280 s on 16 vCPUs (AMD EPYC)."]}